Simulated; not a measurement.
{"material": "P-4m2 InGaP₂(100) [zincblende (110)] on Ima2 Sr₂In₂O₅(100)", "family": "junctions of semiconductors and insulators", "design": {"substrate": "Sr2In2O5", "film": "InGaP2", "fit": 1}, "method": "One abrupt interface between two stoichiometric slabs in vacuum, at 0 K, with the film strained to the substrate. Indices are on the axes of each space group's standard setting. Each crystal was relaxed beforehand in r²SCAN+rVV10 in VASP. The learned potential PET-MAD ranked its faces and endings, and with D3 chose the arrangement, and but for magnetic metals and some other magnets set the film's thinning and inner displacements and each slab's far face, which DFT holds as they are. r²SCAN+rVV10 in our DFT code (PAW, 480 eV, dipole correction) relaxed up to 6 Å on each side of the interface, and the same atoms of each slab alone, for up to three pairs of endings. The values are those of the pair with the highest work of separation less the cost of its two cuts, which is the potential's less what the bare slabs gain in DFT. That pair's bare substrate is then looked up in a table, made once beforehand, of the slabs that this library's calculations relaxed for the same cut of that face. The lowest in the same cell and on the same k-mesh is taken, unless one on another mesh, or in a smaller cell that tiles this one, is clearly lower. Any with more paired anions is passed over. The table's slab is run as it stands, in this cell and on this k-mesh, and here it's 0.40 J/m² lower than the search's own. So the work of separation, the substrate's bare levels and the dipole are that slab's. The bare film is the search's own, and may not be its lowest. The field that carries the joined cell's band edges to the interface is still fitted with the search's own slab. Band edges are those of the unstrained bulk crystals in HSE06, plus any spin–orbit shift, lined up by the atoms' potentials in each slab's middle, and followed to the interface along any field there. The spin–orbit shifts of Sr₂In₂O₅ and InGaP₂ are from r²SCAN in VASP. For Sr₂In₂O₅, VASP's first run ended with a residual of over 0.02 in its density, so the shifts are a second's, which left the kinetic energy's density unmixed.", "check_against_measurements": {"summary": "The valence offsets were compared with published measurements on 103 pairs, whatever face was measured, and the conduction offsets on 40, many of them derived from measured gaps. They were 0.91 and 0.93 eV off (root mean square). Half of the valence offsets were within 0.38 eV, but 19 missed by over 1 eV, and the worst by 3.9 eV. Sorted afterwards, those with a face that is said to be made neutral by a partly filled plane, or with a warning of a field, did no better than predicting no change, and those with a gap of over 6 eV were about 1.2 eV off. The work and the dipole are unchecked. About a fifth of the library was added after this comparison: most of its magnets, ordered alloys and semimetals, every crystal of over 24 atoms, and those with Pr, Nd or a noble gas.", "properties": {"valence offset": {"bar": "missed, with a mean error in a change of 0.92 eV, against a bar of 0.35 and 1.76 for predicting no change", "least_change_taken_as_resolved": "0.95 eV"}, "conduction offset": {"bar": "missed, with a mean error in a change of 0.70 eV, against a bar of 0.35 and 1.42 for predicting no change", "least_change_taken_as_resolved": "0.95 eV"}}}, "known_limit": "Our DFT code often warns that a k-mesh, which is shifted off Γ, lacks the crystal's symmetry. For 107 bulk crystals with that warning, the HSE06 gaps were within 0.1 eV of VASP's. Its effect on the slabs is untested.", "warnings": ["Under this face, InGaP₂'s ordered cell has planes with unlike shares of In and Ga, where a random alloy's are alike. So its bare levels and the values belong to this ordering and ending, and needn't be the alloy's.", "InGaP₂ is a small ordered cell, which stands for a crystal whose mixed atoms are usually disordered. Its gap and band edges may differ from a random one's by a few tenths of an eV.", "Nothing tests how far the two crystals would react in time, or whether this interface could be grown. Other faces, endings or oxygen contents can give very different values."], "caution": "Some of these results are doubtful; see the notes after them.", "substrate": {"formula": "Sr2In2O5", "space_group": "Ima2", "lattice_lengths_A": [15.853, 6.059, 5.819], "face": "(100)", "cells_in_the_ending": 1, "outer_planes_before_relaxing": "InO, O₂ at 1.8 Å, Sr₂ at 2.3 Å (the cut goes through a plane of In₂O₂, and leaves it partly filled, with InO)", "on_the_relaxed_bare_face": "each element's outermost atom lies at a depth of 0.0 Å for Sr, 0.4 Å for O and 1.5 Å for In", "hse06_gap_eV": 2.3, "r2scan_rvv10_gap_without_spin_orbit_coupling_eV": 1.4, "spin_orbit_coupling_included": true, "bare_ionisation_energy_eV": 4.29, "bare_electron_affinity_eV": 2.0}, "film": {"formula": "InGaP2", "space_group": "P-4m2", "lattice_lengths_A": [3.985, 3.985, 5.709], "face": "(100)", "cells_in_the_ending": 1, "outer_planes_before_relaxing": "InP, GaP at 2.0 Å", "on_the_relaxed_bare_face": "each element's outermost atom lies at a depth of 0.0 Å for P, 0.6 Å for In and 2.1 Å for Ga", "note": "The lattice lengths are the unstrained crystal's, and the bare levels the strained film's.", "hse06_gap_eV": 1.78, "r2scan_rvv10_gap_without_spin_orbit_coupling_eV": 1.39, "spin_orbit_coupling_included": true, "bare_ionisation_energy_eV": 5.48, "bare_electron_affinity_eV": 3.69}, "fit": "3 cells of InGaP₂(100) on 2 of Sr₂In₂O₅(100), with [001] along [001], in 70.5 Å² and 180 atoms; the film is strained by +1.9% and +1.4% in the plane and −0.9% along its normal", "values": {"valence_offset_eV": 0.88, "conduction_offset_eV": 0.37, "work_of_separation_J_per_m2": 1.47, "shortest_distance_across_A": 2.07, "interface_dipole_eV": 2.07, "alignment": "staggered (type II), with the lower conduction edge in Sr₂In₂O₅ and the higher valence edge in InGaP₂"}, "standard_errors": {"valence_offset_eV": 0.06, "conduction_offset_eV": 0.06, "interface_dipole_eV": 0.06}, "definitions": {"valence_offset_eV": "The film's valence edge less the substrate's.", "conduction_offset_eV": "The film's conduction edge less the substrate's.", "work_of_separation_J_per_m2": "The energy to part the interface into two relaxed slabs, with the film still strained.", "shortest_distance_across_A": "The shortest distance between an atom of the substrate and one of the film.", "interface_dipole_eV": "How far joining raises the film's levels against the substrate's, from where a common vacuum level puts them.", "standard_errors": "Rough allowances for tied endings, a field in a slab, charge in r²SCAN's bands or a semimetal's gap on the k-mesh. They aren't statistical, and leave out the method's own error."}, "search": ["the learned potential PET-MAD, with D3's dispersion, relaxed 32 placings of 2 pairs of endings, and has a work of separation of 2.00 J/m² for this one, against its own bare slabs", "Sr₂In₂O₅ ends, before relaxing and in one cell of its face, in InO, O₂ at 1.8 Å, Sr₂ at 2.3 Å (the cut goes through a plane of In₂O₂, and leaves it partly filled, with InO)", "InGaP₂ ends, before relaxing and in one cell of its face, in InP, GaP at 2.0 Å", "InGaP₂'s indices are on its ordered cell's axes, and its (100) is the (110) face of its parent zincblende"], "other_endings": ["with InGaP₂ ending in GaP, InP at 2.0 Å, the search's own cells rank 0.08 J/m² behind in the same DFT, and that pair was taken no further"], "bonding": "shortest distance across 2.07 Å (In–O, the film's atom first); contacts within 1.17 times their covalent radii and 0.7 Å of both atoms' shortest: In–O 5.7 per nm² at 2.07–2.14 Å, P–In 2.8 per nm² at 2.47–2.50 Å, P–Sr 1.4 per nm² at 3.46 Å", "structure": {"cell_A": [[5.819, 0.0, 0.0], [0.0, 12.118, 0.0], [0.0, 0.0, 60.48]], "symbols": "In O O O Sr Sr O O In In O O Sr Sr O O In In O O O O Sr Sr O O In In O O Sr Sr O O In In O O O O Sr Sr O O In In O O Sr Sr O O In O In O O O Sr Sr O O In In O O Sr Sr O O In In O O O O Sr Sr O O In In O O Sr Sr O O In In O O O O Sr Sr O O In In O O Sr Sr O O In O Ga P In P Ga P In P Ga P In P Ga P In P Ga P In P Ga P In P Ga P In P Ga P In P Ga P In P Ga P In P Ga P In P Ga P In P Ga P In P Ga P In P Ga P In P Ga P In P Ga P In P Ga P In P", "substrate_atoms": 108, "positions_from_the_learned_potential_A": [[2.84, 5.62, 6.99], [2.9, 3.75, 6.65], [2.64, 0.56, 8.67], [5.49, 2.57, 8.86], [0.0, 0.28, 9.34], [3.04, 2.96, 9.04], [1.44, 4.58, 10.67], [4.34, 4.66, 10.68], [2.86, 0.04, 11.02], [5.77, 3.07, 10.87], [1.4, 1.53, 11.22], [4.33, 1.49, 11.3], [0.03, 5.91, 12.64], [2.94, 3.17, 12.64], [2.61, 5.58, 13.13], [5.52, 3.51, 13.13], [0.19, 2.65, 14.9], [3.1, 0.38, 14.9], [2.28, 2.32, 14.9], [5.19, 0.71, 14.9], [5.52, 3.51, 16.67], [2.61, 5.58, 16.67], [2.94, 3.17, 17.17], [0.03, 5.91, 17.17], [4.34, 1.48, 18.6], [1.43, 1.55, 18.6], [5.77, 3.03, 18.87], [2.86, 0.0, 18.87], [4.34, 4.58, 19.13], [1.43, 4.51, 19.13], [2.94, 2.89, 20.56], [0.03, 0.14, 20.56], [5.52, 2.55, 21.06], [2.61, 0.48, 21.06], [3.1, 5.68, 22.83], [0.19, 3.41, 22.83], [5.19, 5.35, 22.83], [2.28, 3.74, 22.83], [2.61, 0.48, 24.6], [5.52, 2.55, 24.6], [0.07, 0.12, 25.06], [2.82, 2.91, 25.15], [1.34, 4.48, 26.91], [4.32, 4.65, 26.09], [2.85, 0.06, 26.81], [5.61, 3.09, 26.65], [1.2, 1.49, 27.06], [4.09, 1.8, 27.24], [5.81, 6.25, 28.57], [2.4, 3.04, 28.79], [3.52, 5.34, 28.79], [1.08, 4.66, 30.26], [2.83, 0.16, 30.8], [1.02, 1.01, 30.41], [2.84, 11.68, 6.99], [2.9, 9.81, 6.65], [2.64, 6.62, 8.67], [5.49, 8.63, 8.86], [0.0, 6.33, 9.34], [3.04, 9.02, 9.04], [1.44, 10.64, 10.67], [4.34, 10.72, 10.68], [2.86, 6.1, 11.02], [5.77, 9.13, 10.87], [1.4, 7.59, 11.22], [4.33, 7.55, 11.3], [0.03, 11.97, 12.64], [2.94, 9.23, 12.64], [2.61, 11.64, 13.13], [5.52, 9.57, 13.13], [0.19, 8.71, 14.9], [3.1, 6.44, 14.9], [2.28, 8.38, 14.9], [5.19, 6.77, 14.9], [5.52, 9.57, 16.67], [2.61, 11.64, 16.67], [2.94, 9.23, 17.17], [0.03, 11.97, 17.17], [4.34, 7.54, 18.6], [1.43, 7.61, 18.6], [5.77, 9.09, 18.87], [2.86, 6.06, 18.87], [4.34, 10.64, 19.13], [1.43, 10.57, 19.13], [2.94, 8.94, 20.56], [0.03, 6.2, 20.56], [5.52, 8.61, 21.06], [2.61, 6.54, 21.06], [3.1, 11.74, 22.83], [0.19, 9.47, 22.83], [5.19, 11.41, 22.83], [2.28, 9.8, 22.83], [2.61, 6.54, 24.6], [5.52, 8.61, 24.6], [0.06, 6.28, 25.07], [2.94, 8.94, 25.14], [1.47, 10.55, 26.66], [4.41, 10.77, 26.45], [2.91, 6.01, 26.8], [5.76, 9.13, 26.83], [1.41, 7.56, 26.99], [4.26, 7.66, 27.03], [5.66, 11.95, 28.54], [2.87, 9.19, 28.58], [3.12, 11.69, 28.89], [5.47, 9.48, 29.1], [2.67, 6.01, 30.54], [1.56, 7.7, 30.12], [2.57, 10.84, 53.15], [1.52, 8.81, 53.83], [0.03, 8.82, 51.74], [4.3, 10.84, 51.58], [2.91, 10.84, 49.62], [1.59, 8.82, 49.68], [0.02, 8.81, 47.68], [4.28, 10.84, 47.68], [2.93, 10.83, 45.7], [1.62, 8.81, 45.7], [0.02, 8.81, 43.73], [4.28, 10.84, 43.73], [2.93, 10.83, 41.76], [1.62, 8.81, 41.76], [0.02, 8.81, 39.78], [4.28, 10.84, 39.78], [2.93, 10.83, 37.81], [1.62, 8.81, 37.81], [0.09, 8.79, 35.73], [4.31, 10.79, 35.9], [2.95, 10.71, 33.98], [1.52, 8.83, 33.6], [0.04, 8.78, 31.07], [4.39, 10.83, 32.1], [2.57, 2.76, 53.15], [1.52, 0.74, 53.83], [0.03, 0.74, 51.74], [4.3, 2.76, 51.58], [2.91, 2.76, 49.62], [1.59, 0.74, 49.68], [0.02, 0.74, 47.68], [4.28, 2.76, 47.68], [2.93, 2.75, 45.7], [1.62, 0.73, 45.7], [0.02, 0.74, 43.73], [4.28, 2.76, 43.73], [2.93, 2.75, 41.76], [1.62, 0.73, 41.76], [0.02, 0.74, 39.78], [4.28, 2.76, 39.78], [2.93, 2.75, 37.81], [1.62, 0.73, 37.81], [5.82, 0.72, 35.87], [4.31, 2.77, 35.86], [2.95, 2.77, 33.92], [1.71, 0.71, 33.97], [5.76, 0.89, 32.21], [4.03, 2.67, 31.82], [2.57, 6.8, 53.15], [1.52, 4.78, 53.83], [0.03, 4.78, 51.74], [4.3, 6.8, 51.58], [2.91, 6.8, 49.62], [1.59, 4.78, 49.68], [0.02, 4.78, 47.68], [4.28, 6.8, 47.68], [2.93, 6.79, 45.7], [1.62, 4.77, 45.7], [0.02, 4.78, 43.73], [4.28, 6.8, 43.73], [2.93, 6.79, 41.76], [1.62, 4.77, 41.76], [0.02, 4.78, 39.78], [4.28, 6.8, 39.78], [2.93, 6.79, 37.81], [1.62, 4.77, 37.81], [0.02, 4.8, 35.82], [4.27, 6.82, 35.86], [2.92, 6.9, 33.9], [1.64, 4.78, 33.85], [5.75, 4.56, 31.97], [4.45, 6.77, 32.07]], "relaxed_positions_A": [[2.84, 5.62, 6.99], [2.9, 3.75, 6.65], [2.64, 0.56, 8.67], [5.49, 2.57, 8.86], [0.0, 0.28, 9.34], [3.04, 2.96, 9.04], [1.44, 4.58, 10.67], [4.34, 4.66, 10.68], [2.86, 0.04, 11.02], [5.77, 3.07, 10.87], [1.4, 1.53, 11.22], [4.33, 1.49, 11.3], [0.03, 5.91, 12.64], [2.94, 3.17, 12.64], [2.61, 5.58, 13.13], [5.52, 3.51, 13.13], [0.19, 2.65, 14.9], [3.1, 0.38, 14.9], [2.28, 2.32, 14.9], [5.19, 0.71, 14.9], [5.52, 3.51, 16.67], [2.61, 5.58, 16.67], [2.94, 3.17, 17.17], [0.03, 5.91, 17.17], [4.34, 1.48, 18.6], [1.43, 1.55, 18.6], [5.77, 3.03, 18.87], [2.86, 0.0, 18.87], [4.34, 4.58, 19.13], [1.43, 4.51, 19.13], [2.94, 2.89, 20.56], [0.03, 0.14, 20.56], [5.52, 2.55, 21.06], [2.61, 0.48, 21.06], [3.1, 5.68, 22.83], [0.19, 3.41, 22.83], [5.19, 5.35, 22.83], [2.28, 3.74, 22.83], [2.61, 0.48, 24.6], [5.52, 2.55, 24.6], [0.08, 0.12, 25.05], [2.82, 2.91, 25.14], [1.34, 4.49, 26.91], [4.33, 4.65, 26.09], [2.85, 0.06, 26.81], [5.62, 3.09, 26.64], [1.21, 1.5, 27.05], [4.1, 1.8, 27.24], [5.81, 6.26, 28.57], [2.41, 3.04, 28.79], [3.51, 5.36, 28.79], [1.09, 4.66, 30.25], [2.85, 0.17, 30.8], [1.03, 1.0, 30.41], [2.84, 11.68, 6.99], [2.9, 9.81, 6.65], [2.64, 6.62, 8.67], [5.49, 8.63, 8.86], [0.0, 6.33, 9.34], [3.04, 9.02, 9.04], [1.44, 10.64, 10.67], [4.34, 10.72, 10.68], [2.86, 6.1, 11.02], [5.77, 9.13, 10.87], [1.4, 7.59, 11.22], [4.33, 7.55, 11.3], [0.03, 11.97, 12.64], [2.94, 9.23, 12.64], [2.61, 11.64, 13.13], [5.52, 9.57, 13.13], [0.19, 8.71, 14.9], [3.1, 6.44, 14.9], [2.28, 8.38, 14.9], [5.19, 6.77, 14.9], [5.52, 9.57, 16.67], [2.61, 11.64, 16.67], [2.94, 9.23, 17.17], [0.03, 11.97, 17.17], [4.34, 7.54, 18.6], [1.43, 7.61, 18.6], [5.77, 9.09, 18.87], [2.86, 6.06, 18.87], [4.34, 10.64, 19.13], [1.43, 10.57, 19.13], [2.94, 8.94, 20.56], [0.03, 6.2, 20.56], [5.52, 8.61, 21.06], [2.61, 6.54, 21.06], [3.1, 11.74, 22.83], [0.19, 9.47, 22.83], [5.19, 11.41, 22.83], [2.28, 9.8, 22.83], [2.61, 6.54, 24.6], [5.52, 8.61, 24.6], [0.07, 6.28, 25.06], [2.94, 8.94, 25.13], [1.48, 10.55, 26.66], [4.42, 10.78, 26.44], [2.91, 6.02, 26.8], [5.76, 9.14, 26.83], [1.42, 7.57, 26.98], [4.27, 7.66, 27.02], [5.66, 11.96, 28.52], [2.87, 9.19, 28.57], [3.12, 11.7, 28.88], [5.47, 9.49, 29.09], [2.66, 6.02, 30.54], [1.55, 7.71, 30.11], [2.56, 10.83, 53.16], [1.52, 8.81, 53.84], [0.02, 8.81, 51.75], [4.29, 10.83, 51.59], [2.91, 10.84, 49.63], [1.58, 8.82, 49.69], [0.01, 8.81, 47.69], [4.28, 10.83, 47.69], [2.93, 10.82, 45.72], [1.61, 8.8, 45.72], [0.01, 8.81, 43.74], [4.28, 10.83, 43.74], [2.93, 10.82, 41.77], [1.61, 8.8, 41.77], [0.01, 8.81, 39.8], [4.28, 10.83, 39.79], [2.93, 10.82, 37.82], [1.61, 8.8, 37.82], [0.09, 8.79, 35.74], [4.3, 10.78, 35.91], [2.95, 10.7, 33.98], [1.51, 8.83, 33.6], [0.04, 8.79, 31.07], [4.4, 10.82, 32.1], [2.56, 2.75, 53.16], [1.52, 0.73, 53.84], [0.02, 0.74, 51.75], [4.29, 2.76, 51.59], [2.91, 2.76, 49.63], [1.58, 0.74, 49.69], [0.01, 0.73, 47.69], [4.28, 2.76, 47.69], [2.93, 2.75, 45.72], [1.61, 0.72, 45.72], [0.01, 0.73, 43.74], [4.28, 2.76, 43.74], [2.93, 2.75, 41.77], [1.61, 0.72, 41.77], [0.01, 0.73, 39.8], [4.28, 2.76, 39.79], [2.93, 2.75, 37.82], [1.61, 0.72, 37.82], [5.81, 0.71, 35.88], [4.31, 2.76, 35.87], [2.95, 2.76, 33.92], [1.71, 0.7, 33.98], [5.77, 0.87, 32.22], [4.04, 2.65, 31.81], [2.56, 6.79, 53.16], [1.52, 4.77, 53.84], [0.02, 4.78, 51.75], [4.29, 6.8, 51.59], [2.91, 6.8, 49.63], [1.58, 4.78, 49.69], [0.01, 4.77, 47.69], [4.28, 6.79, 47.69], [2.93, 6.78, 45.72], [1.61, 4.76, 45.72], [0.01, 4.77, 43.74], [4.28, 6.79, 43.74], [2.93, 6.78, 41.77], [1.61, 4.76, 41.77], [0.01, 4.77, 39.8], [4.28, 6.79, 39.79], [2.93, 6.78, 37.82], [1.61, 4.76, 37.82], [0.03, 4.8, 35.83], [4.27, 6.81, 35.86], [2.92, 6.89, 33.9], [1.64, 4.76, 33.86], [5.75, 4.56, 31.96], [4.46, 6.76, 32.08]], "largest_force_eV_per_A": 0.011}, "notes_on_the_results": {"warnings": ["The slab of Sr₂In₂O₅ carries a field, by which its levels are put 0.37 eV lower at the interface than in its middle. The values are less sure for that.", "Alone, the slab of Sr₂In₂O₅ has states deep in its gap, as a face that isn't fully reconstructed does. Its bare levels, the dipole and the work may therefore be far from a real surface's, and so may the line-up where the crystals hardly bond.", "The joined cell has rearranged, moving an atom of O in Sr₂In₂O₅ by 2.2 Å, and another search could end elsewhere.", "Alone, the slab of Sr₂In₂O₅ has rearranged, moving an atom of In by 3.5 Å. Its bare levels are that slab's, and the work is measured against it.", "The method joins the film to the table's slab again only where under 0.5 J/m² of work is left, so this joined cell is the search's own, and may not be the lowest. A lower one would have a higher work, and could have another line-up and dipole.", "The comparison with measurements had each search's own bare slabs and joined cell, so it doesn't test a work that is found this way."]}, "run_times": ["structure search with the learned potential PET-MAD and D3 (180 atoms): 604 s on 16 vCPUs (AMD EPYC).", "r²SCAN+rVV10 potentials and edges of a bulk crystal in our DFT code, 2 runs (4 to 18 atoms): 5 to 13 s each on 16 vCPUs (AMD EPYC).", "HSE06 band edges of a bulk crystal in our DFT code (18 atoms): 15 s on 60 vCPUs (AMD EPYC).", "HSE06 band edges of a bulk crystal in our DFT code (4 atoms): 8 s on 16 vCPUs (AMD EPYC).", "r²SCAN+rVV10 relaxation of a slab in our DFT code, 5 runs (72 to 180 atoms): 94 to 915 s each on 16 vCPUs (AMD EPYC, Intel Xeon).", "r²SCAN+rVV10 single point of a slab in our DFT code, 5 runs (72 to 180 atoms): 58 to 314 s each on 16 vCPUs (AMD EPYC, Intel Xeon).", "r²SCAN+rVV10 single point of the table's slab in our DFT code (108 atoms): 94 s on 16 vCPUs (AMD EPYC).", "HSE06 band edges of Sr₂In₂O₅, at listed points and over the zone, in our DFT code (18 atoms): 29 s on 16 vCPUs (Intel Xeon).", "HSE06 band edges of InGaP₂, at listed points and over the zone, in our DFT code (4 atoms): 10 s on 16 vCPUs (Intel Xeon)."]}